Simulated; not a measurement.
{"material": "Pm-3m RuAl(111) on P-3m1 CaZn₂P₂(0001)", "family": "metals on semiconductors and insulators", "design": {"substrate": "CaZn2P2", "film": "RuAl", "fit": 1}, "method": "One abrupt interface between two stoichiometric slabs in vacuum, at 0 K, with the film strained to the substrate. Indices are on the axes of each space group's standard setting. Each crystal was relaxed beforehand in r²SCAN+rVV10 in VASP. The learned potential PET-MAD ranked its faces and endings, and with D3 chose the arrangement, and but for magnetic metals and some other magnets set the film's thinning and inner displacements and each slab's far face, which DFT holds as they are. r²SCAN+rVV10 in our DFT code (PAW, 480 eV, dipole correction) relaxed up to 6 Å on each side of the interface, and the same atoms of each slab alone, for up to three pairs of endings. The values are those of the pair with the highest work of separation less the cost of its two cuts, which is the potential's less what the bare slabs gain in DFT. Band edges are those of the unstrained bulk crystals in HSE06, plus any spin–orbit shift from r²SCAN in VASP, lined up by the atoms' potentials in each slab's middle, and followed to the interface along any field there.", "check_against_measurements": {"summary": "The barriers were compared with published measurements on 249 pairs, whatever face was measured and with a pair's two barriers related by its measured gap, and were 0.45 eV off for electrons and 0.53 for holes (root mean square), with the largest misses on wide gaps. Their differences between two substrates under one metal beat predicting none, though for electrons only narrowly without the gaps of over 5 eV, but those between two metals on one substrate didn't: they were 0.44 eV off against 0.38, though 70% of those measured at 0.2 eV or more had the right sign. The works were compared with those of 62 pairs, mostly from liquid drops on ceramics or glass and then raised by 28% (the median by which the solid metals' calculated surface energies exceed their liquids' measured surface tensions), and were 0.76 J/m² too high on average, most of all on nitrides, SiC and diamond, and their differences were worse than predicting none (1.04 against 0.54 J/m²). The dipole is unchecked. Where two metals' barriers were calculated to differ by 0.65 eV or more, the measured difference was typically a third of that, so a ranking of metals is the calculation's, and may not hold in real contacts. The 25 electron barriers that were calculated at 0.6 eV or less, with 1.5 eV or more for holes, were 0.5 eV too low on average. About a fifth of the library was added after this comparison: most of its magnets, ordered alloys and semimetals, every crystal of over 24 atoms, and those with Pr, Nd or a noble gas. Eleven electron barriers with those metals, seven of them Cr's, were then 0.77 eV off, or 0.43 without Cr on BN, which was 2.2 eV too low. Three more were stopped unfinished.", "properties": {"electron barrier": {"bar": "missed, with an error in a change of substrate of 0.63 eV, against a bar of 0.40 and 1.31 for predicting no change", "least_change_taken_as_resolved": "0.65 eV"}, "hole barrier": {"bar": "missed, with an error in a change of substrate of 0.80 eV, against a bar of 0.40 and 1.71 for predicting no change", "least_change_taken_as_resolved": "0.8 eV"}}, "failed": {"a barrier's change between two metals on one substrate": "an error of 0.44 eV, against a bar of 0.40 and 0.38 for predicting no change", "work of separation": "an error in a change of 1.04 J/m², against a bar of 0.45 and 0.54 for predicting no change"}}, "known_limit": "Against measurements of liquid metals on crystals with a gap, this method's works of separation did worse than predicting no change. They are those of ideal, clean faces, and can be many times the measured ones, above all on diamond, SiC and nitrides.", "warnings": ["Nothing tests how far the two crystals would react in time, or whether this interface could be grown. Other faces, endings or oxygen contents can give very different values."], "substrate": {"formula": "CaZn2P2", "space_group": "P-3m1", "lattice_lengths_A": [4.004, 4.004, 6.79], "face": "(0001)", "cells_in_the_ending": 1, "outer_planes_before_relaxing": "Zn, P at 0.7 Å, Ca at 2.5 Å", "on_the_relaxed_bare_face": "each element's outermost atom lies at a depth of 0.0 Å for Zn, 0.4 Å for P and 2.3 Å for Ca", "hse06_gap_eV": 1.5, "r2scan_rvv10_gap_without_spin_orbit_coupling_eV": 1.08, "spin_orbit_coupling_included": true, "bare_ionisation_energy_eV": 4.83, "bare_electron_affinity_eV": 3.33}, "film": {"formula": "RuAl", "space_group": "Pm-3m", "lattice_lengths_A": [2.979, 2.979, 2.979], "face": "(111)", "cells_in_the_ending": 1, "outer_planes_before_relaxing": "Ru, Al at 0.9 Å, Ru at 1.7 Å, Al at 2.6 Å", "on_the_relaxed_bare_face": "each element's outermost atom lies at a depth of 0.0 Å for Ru and 0.9 Å for Al", "note": "The lattice lengths are the unstrained crystal's, and the bare levels the strained film's.", "bare_work_function_eV": 4.21}, "fit": "1 cell of RuAl(111) on 1 of CaZn₂P₂(0001), with [1-10] along [11-20], in 13.9 Å² and 34 atoms; the film is strained by −5.0% and −5.0% in the plane and +4.5% along its normal", "values": {"electron_barrier_eV": 0.63, "hole_barrier_eV": 0.86, "work_of_separation_J_per_m2": 3.41, "shortest_distance_across_A": 2.45, "interface_dipole_eV": 0.25}, "standard_errors": {}, "definitions": {"electron_barrier_eV": "The substrate's conduction edge less the Fermi level.", "hole_barrier_eV": "The Fermi level less the substrate's valence edge.", "work_of_separation_J_per_m2": "The energy to part the interface into two relaxed slabs, with the film still strained.", "shortest_distance_across_A": "The shortest distance between an atom of the substrate and one of the film.", "interface_dipole_eV": "How far joining raises the film's levels against the substrate's, from where a common vacuum level puts them."}, "search": ["the learned potential PET-MAD, with D3's dispersion, relaxed 32 placings of 2 pairs of endings, and has a work of separation of 3.77 J/m² for this one", "CaZn₂P₂ ends, before relaxing and in one cell of its face, in Zn, P at 0.7 Å, Ca at 2.5 Å", "RuAl ends, before relaxing and in one cell of its face, in Ru, Al at 0.9 Å, Ru at 1.7 Å, Al at 2.6 Å"], "other_endings": ["in the same DFT with RuAl ending in Al, Ru at 0.9 Å, Al at 1.7 Å, Ru at 2.6 Å, which ranks 1.10 J/m² behind: electron barrier 1.31 eV, hole barrier 0.18 eV, dipole +0.12 eV and work of separation 2.31 J/m², with a bare work function of 4.77 eV for RuAl and Al–P nearest across (its joined cell's furthest atom, of Al, moved 0.14 Å; less sure, for charge in r²SCAN's own bands)"], "bonding": "shortest distance across 2.45 Å (Ru–Zn, the film's atom first); contacts within 1.17 times their covalent radii and 0.7 Å of both atoms' shortest: Ru–Zn 28.8 per nm² at 2.45–2.64 Å, Al–P 7.2 per nm² at 2.61 Å, Ru–P 21.6 per nm² at 2.74–2.75 Å", "structure": {"cell_A": [[4.004, 0.0, 0.0], [-2.002, 3.467, 0.0], [0.0, 0.0, 51.2]], "symbols": "Zn P Ca P Zn Zn P Ca P Zn Zn P Ca P Zn Zn P Ca P Zn Al Ru Al Ru Al Ru Al Ru Al Ru Al Ru Al Ru", "substrate_atoms": 20, "positions_from_the_learned_potential_A": [[2.0, 1.16, 6.83], [-0.0, 2.31, 7.19], [2.0, 3.47, 9.1], [2.0, 1.16, 10.87], [0.0, 2.31, 11.57], [2.0, 1.16, 13.38], [0.0, 2.31, 14.08], [0.0, 0.0, 15.87], [2.0, 1.16, 17.66], [0.0, 2.31, 18.36], [2.0, 1.16, 20.17], [0.0, 2.31, 20.87], [0.0, 0.0, 22.66], [2.0, 1.16, 24.45], [0.0, 2.31, 25.15], [2.0, 1.16, 26.96], [-0.0, 2.31, 27.66], [2.0, 3.47, 29.42], [2.0, 1.15, 31.23], [-0.01, 2.31, 31.9], [1.99, 1.15, 44.37], [1.99, 3.46, 43.56], [-0.01, 2.31, 42.57], [1.99, 1.15, 41.74], [1.99, 3.46, 40.83], [-0.01, 2.31, 39.94], [1.99, 1.15, 39.06], [1.99, 3.46, 38.17], [-0.01, 2.31, 37.26], [1.99, 1.15, 36.39], [2.0, 3.47, 35.48], [-0.01, 2.31, 34.55], [2.0, 1.15, 33.82], [2.0, 3.46, 32.67]], "relaxed_positions_A": [[2.0, 1.16, 6.83], [-0.0, 2.31, 7.19], [2.0, 3.47, 9.1], [2.0, 1.16, 10.87], [0.0, 2.31, 11.57], [2.0, 1.16, 13.38], [0.0, 2.31, 14.08], [0.0, 0.0, 15.87], [2.0, 1.16, 17.66], [0.0, 2.31, 18.36], [2.0, 1.16, 20.17], [0.0, 2.31, 20.87], [0.0, 0.0, 22.66], [2.0, 1.16, 24.45], [0.0, 2.31, 25.15], [2.0, 1.16, 26.96], [-0.0, 2.31, 27.66], [2.0, 3.47, 29.43], [2.0, 1.16, 31.23], [-0.0, 2.31, 31.89], [2.0, 1.15, 44.4], [2.0, 3.46, 43.6], [0.0, 2.31, 42.61], [2.0, 1.15, 41.78], [2.0, 3.46, 40.87], [0.0, 2.31, 39.98], [2.0, 1.15, 39.1], [2.0, 3.47, 38.18], [0.0, 2.31, 37.29], [2.01, 1.15, 36.41], [2.0, 3.46, 35.49], [0.0, 2.31, 34.53], [2.0, 1.15, 33.84], [2.0, 3.47, 32.71]], "largest_force_eV_per_A": 0.023}, "run_times": ["structure search with the learned potential PET-MAD and D3 (34 atoms): 72 s on 16 vCPUs (AMD EPYC).", "r²SCAN+rVV10 potentials and edges of a bulk crystal in our DFT code (5 atoms): 6 s on 16 vCPUs (AMD EPYC).", "HSE06 band edges of a bulk crystal in our DFT code (5 atoms): 8 s on 16 vCPUs (AMD EPYC).", "r²SCAN+rVV10 relaxation of a slab in our DFT code, 5 runs (14 to 34 atoms): 22 to 300 s each on 16 vCPUs (AMD EPYC, Intel Xeon).", "r²SCAN+rVV10 single point of a slab in our DFT code, 5 runs (14 to 34 atoms): 16 to 263 s each on 16 vCPUs (AMD EPYC, Intel Xeon)."]}